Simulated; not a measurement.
{"material": "Fddd TiSi₂(111) on P31c Si₃N₄(10-10)", "family": "metals on semiconductors and insulators", "design": {"substrate": "Si3N4 P31c", "film": "TiSi2", "fit": 1}, "method": "One abrupt interface between two stoichiometric slabs in vacuum, at 0 K, with the film strained to the substrate. Indices are on the axes of each space group's standard setting. Each crystal was relaxed beforehand in r²SCAN+rVV10 in VASP. The learned potential PET-MAD ranked its faces and endings, and with D3 chose the arrangement, and but for magnetic metals and some other magnets set the film's thinning and inner displacements and each slab's far face, which DFT holds as they are. r²SCAN+rVV10 in our DFT code (PAW, 480 eV, dipole correction) relaxed up to 6 Å on each side of the interface, and the same atoms of each slab alone, for up to three pairs of endings. The values are those of the pair with the highest work of separation less the cost of its two cuts, which is the potential's less what the bare slabs gain in DFT. Band edges are those of the unstrained bulk crystals in HSE06, plus any spin–orbit shift from r²SCAN in VASP, lined up by the atoms' potentials in each slab's middle, and followed to the interface along any field there.", "check_against_measurements": {"summary": "The barriers were compared with published measurements on 249 pairs, whatever face was measured and with a pair's two barriers related by its measured gap, and were 0.45 eV off for electrons and 0.53 for holes (root mean square), with the largest misses on wide gaps. Their differences between two substrates under one metal beat predicting none, though for electrons only narrowly without the gaps of over 5 eV, but those between two metals on one substrate didn't: they were 0.44 eV off against 0.38, though 70% of those measured at 0.2 eV or more had the right sign. The works were compared with those of 62 pairs, mostly from liquid drops on ceramics or glass and then raised by 28% (the median by which the solid metals' calculated surface energies exceed their liquids' measured surface tensions), and were 0.76 J/m² too high on average, most of all on nitrides, SiC and diamond, and their differences were worse than predicting none (1.04 against 0.54 J/m²). The dipole is unchecked. Where two metals' barriers were calculated to differ by 0.65 eV or more, the measured difference was typically a third of that, so a ranking of metals is the calculation's, and may not hold in real contacts. The 25 electron barriers that were calculated at 0.6 eV or less, with 1.5 eV or more for holes, were 0.5 eV too low on average. About a fifth of the library was added after this comparison: most of its magnets, ordered alloys and semimetals, every crystal of over 24 atoms, and those with Pr, Nd or a noble gas. Eleven electron barriers with those metals, seven of them Cr's, were then 0.77 eV off, or 0.43 without Cr on BN, which was 2.2 eV too low. Three more were stopped unfinished.", "properties": {"electron barrier": {"bar": "missed, with an error in a change of substrate of 0.63 eV, against a bar of 0.40 and 1.31 for predicting no change", "least_change_taken_as_resolved": "0.65 eV"}, "hole barrier": {"bar": "missed, with an error in a change of substrate of 0.80 eV, against a bar of 0.40 and 1.71 for predicting no change", "least_change_taken_as_resolved": "0.8 eV"}}, "failed": {"a barrier's change between two metals on one substrate": "an error of 0.44 eV, against a bar of 0.40 and 0.38 for predicting no change", "work of separation": "an error in a change of 1.04 J/m², against a bar of 0.45 and 0.54 for predicting no change"}}, "known_limit": "Against measurements of liquid metals on crystals with a gap, this method's works of separation did worse than predicting no change. They are those of ideal, clean faces, and can be many times the measured ones, above all on diamond, SiC and nitrides.", "warnings": ["Only those faces of Si₃N₄ that have small cells were tried, so it may have one of lower energy.", "Nothing tests how far the two crystals would react in time, or whether this interface could be grown. Other faces, endings or oxygen contents can give very different values."], "caution": "Some of these results are doubtful; see the notes after them.", "substrate": {"formula": "Si3N4", "space_group": "P31c", "lattice_lengths_A": [7.744, 7.744, 5.614], "face": "(10-10)", "cells_in_the_ending": 1, "outer_planes_before_relaxing": "Si, SiN at 0.7 Å, N₄ at 1.2 Å, Si at 1.7 Å (the cut goes through a plane of Si₂, and leaves it partly filled, with Si)", "on_the_relaxed_bare_face": "each element's outermost atom lies at a depth of 0.0 Å for Si and 0.1 Å for N", "hse06_gap_eV": 6.14, "r2scan_rvv10_gap_without_spin_orbit_coupling_eV": 5.31, "spin_orbit_coupling_included": false, "bare_ionisation_energy_eV": 6.66, "bare_electron_affinity_eV": 0.52}, "film": {"formula": "TiSi2", "space_group": "Fddd", "lattice_lengths_A": [4.777, 8.226, 8.508], "face": "(111)", "cells_in_the_ending": 1, "outer_planes_before_relaxing": "Si, Si at 0.9 Å, Ti at 1.3 Å, Ti at 2.2 Å (the cut goes through a plane of Si₂, and leaves it partly filled, with Si)", "on_the_relaxed_bare_face": "each element's outermost atom lies at a depth of 0.0 Å for Si and 1.0 Å for Ti", "note": "The lattice lengths are the unstrained crystal's, and the bare levels the strained film's.", "bare_work_function_eV": 4.58}, "fit": "4 cells of TiSi₂(111) on 2 of Si₃N₄(10-10), with [10-1] along [1-213], in 86.9 Å² and 264 atoms; the film is strained by +1.0% and −4.3% in the plane and +0.9% along its normal", "values": {"electron_barrier_eV": 3.59, "hole_barrier_eV": 2.55, "work_of_separation_J_per_m2": 2.0, "shortest_distance_across_A": 1.74, "interface_dipole_eV": 0.47}, "standard_errors": {}, "definitions": {"electron_barrier_eV": "The substrate's conduction edge less the Fermi level.", "hole_barrier_eV": "The Fermi level less the substrate's valence edge.", "work_of_separation_J_per_m2": "The energy to part the interface into two relaxed slabs, with the film still strained.", "shortest_distance_across_A": "The shortest distance between an atom of the substrate and one of the film.", "interface_dipole_eV": "How far joining raises the film's levels against the substrate's, from where a common vacuum level puts them."}, "search": ["the learned potential PET-MAD, with D3's dispersion, relaxed 64 placings of 2 pairs of endings, and has a work of separation of 2.37 J/m² for this one", "Si₃N₄ ends, before relaxing and in one cell of its face, in Si, SiN at 0.7 Å, N₄ at 1.2 Å, Si at 1.7 Å (the cut goes through a plane of Si₂, and leaves it partly filled, with Si)", "TiSi₂ ends, before relaxing and in one cell of its face, in Si, Si at 0.9 Å, Ti at 1.3 Å, Ti at 2.2 Å (the cut goes through a plane of Si₂, and leaves it partly filled, with Si)"], "other_endings": ["in the same DFT with Si₃N₄ ending in N₂, Si₂N at 0.5 Å, Si at 1.1 Å, Si at 1.7 Å (the cut goes through a plane of N₄, and leaves it partly filled, with N₂), which ranks 0.06 J/m² behind: electron barrier 3.70 eV, hole barrier 2.44 eV, dipole −1.42 eV and work of separation 2.17 J/m², with a bare ionisation energy of 8.44 eV for Si₃N₄ and Si–N nearest across (its joined cell's furthest atom, of Si, moved 0.99 Å; less sure, for a rearranged bare slab and the start of a reaction or of mixing)"], "bonding": "shortest distance across 1.74 Å (Si–N, the film's atom first); contacts within 1.17 times their covalent radii and 0.7 Å of both atoms' shortest: Si–N 5.8 per nm² at 1.74–1.91 Å, Ti–N 1.2 per nm² at 2.36 Å, Si–Si 2.3 per nm² at 2.39–2.44 Å, Ti–Si 6.9 per nm² at 2.59–2.82 Å", "structure": {"cell_A": [[5.614, 7.744, 0.0], [-5.614, 7.744, 0.0], [0.0, 0.0, 48.0]], "symbols": "Si Si N N N N N Si Si Si Si N N N N N N Si Si Si Si N N N N N Si Si Si Si N N N N N Si Si Si Si N N N N N N Si Si Si Si N N N N N Si Si Si Si N N N N N Si Si Si Si N N N N N N Si Si Si Si N N N N N Si Si Si Si N N N N N Si Si Si Si N N N N N N Si Si Si Si N N N N N Si Si Si Si N N N N N Si Si Si Si N N N N N N Si Si Si Si N N N N N Si Si Si Si N N N N N Si Si Si Si N N N N N N Si Si Si Si N N N N N Si Si Si Si Ti Ti Si Si Si Si Ti Ti Si Si Si Si Ti Ti Si Si Si Si Ti Ti Si Si Si Si Ti Ti Si Si Si Si Ti Ti Si Si Si Si Ti Ti Si Si Si Si Ti Ti Si Si Si Si Ti Ti Si Si Si Si Ti Ti Si Si Si Si Ti Ti Si Si Si Si Ti Ti Si Si Si Si Ti Ti Si Si Si Si Ti Ti Si Si Si Si Ti Ti Si Si Si Si Ti Ti Si Si", "substrate_atoms": 168, "positions_from_the_learned_potential_A": [[-0.04, 8.5, 6.92], [-2.97, 10.08, 7.54], [-4.02, 8.8, 7.06], [-1.34, 9.38, 7.39], [2.19, 3.83, 7.2], [0.08, 6.88, 7.41], [2.95, 6.31, 7.77], [1.68, 7.31, 8.02], [4.45, 6.42, 8.53], [-1.21, 9.33, 9.21], [2.66, 4.72, 8.51], [-1.27, 12.6, 9.21], [-2.72, 10.05, 9.36], [1.59, 7.73, 9.69], [4.46, 7.7, 9.71], [0.17, 2.43, 9.7], [1.47, 4.97, 9.83], [-0.03, 11.85, 10.14], [-4.01, 9.36, 10.22], [1.62, 6.41, 10.78], [4.44, 7.4, 11.38], [0.22, 6.51, 11.8], [3.02, 6.5, 11.77], [-0.32, 11.62, 11.87], [-4.08, 9.43, 11.94], [-1.28, 8.9, 12.25], [-0.0, 10.05, 12.52], [-0.0, 12.97, 12.9], [-2.81, 9.09, 13.07], [2.81, 6.17, 13.45], [1.53, 5.03, 13.72], [-1.28, 13.3, 14.03], [2.49, 7.74, 14.11], [0.22, 2.66, 14.21], [-2.59, 10.37, 14.23], [1.64, 3.56, 14.64], [-1.17, 10.3, 15.22], [-1.17, 13.24, 15.76], [-2.81, 7.97, 15.79], [-1.28, 8.77, 16.04], [3.02, 6.32, 16.32], [1.64, 3.87, 16.34], [-1.16, 11.62, 16.34], [0.22, 6.32, 16.36], [-4.08, 8.77, 16.65], [-0.0, 7.97, 16.89], [1.64, 5.5, 16.92], [1.64, 2.56, 17.46], [-1.17, 11.3, 18.04], [0.22, 2.63, 18.45], [-2.59, 10.41, 18.47], [-0.32, 7.74, 18.58], [1.53, 5.56, 18.65], [-1.28, 12.77, 18.96], [-0.0, 13.92, 19.23], [-0.0, 9.09, 19.61], [2.81, 5.22, 19.78], [-2.81, 10.05, 20.16], [-4.08, 8.9, 20.43], [-1.29, 9.42, 20.72], [2.45, 3.88, 20.82], [0.23, 6.52, 20.93], [3.03, 6.52, 20.9], [1.66, 7.43, 21.36], [4.46, 6.45, 21.88], [-1.16, 9.38, 22.44], [2.78, 4.09, 22.5], [-1.29, 12.66, 22.66], [-2.59, 10.19, 23.0], [-3.98, 7.72, 23.01], [-1.1, 7.77, 23.05], [0.19, 2.52, 23.09], [1.53, 4.86, 23.48], [-0.0, 11.86, 23.5], [-4.0, 9.36, 23.51], [1.79, 6.39, 24.26], [4.46, 7.47, 24.66], [0.41, 6.74, 25.27], [3.27, 6.34, 25.17], [-0.55, 11.67, 25.12], [-4.15, 9.32, 25.22], [-1.26, 8.92, 25.69], [-0.07, 10.18, 25.82], [-2.96, 8.47, 26.17], [-0.04, 0.75, 6.92], [2.64, 10.08, 7.54], [1.6, 8.8, 7.06], [4.28, 9.38, 7.39], [2.19, 11.58, 7.2], [0.08, 14.63, 7.41], [-2.66, 6.31, 7.77], [-3.93, 7.31, 8.02], [-1.16, 6.42, 8.53], [4.41, 9.33, 9.21], [-2.96, 4.72, 8.51], [-1.27, 4.86, 9.21], [2.89, 10.05, 9.36], [-4.03, 7.73, 9.69], [-1.15, 7.7, 9.71], [0.17, 10.17, 9.7], [1.47, 12.72, 9.83], [-0.03, 4.11, 10.14], [1.6, 9.36, 10.22], [-4.0, 6.41, 10.78], [-1.17, 7.4, 11.38], [0.22, 14.25, 11.8], [-2.6, 6.5, 11.77], [-0.32, 3.87, 11.87], [1.53, 9.43, 11.94], [4.34, 8.9, 12.25], [-0.0, 2.3, 12.52], [-0.0, 5.22, 12.9], [2.81, 9.09, 13.07], [-2.81, 6.17, 13.45], [1.53, 12.77, 13.72], [-1.28, 5.56, 14.03], [-3.12, 7.74, 14.11], [0.22, 10.41, 14.21], [3.02, 10.37, 14.23], [1.64, 11.3, 14.64], [-1.17, 2.56, 15.22], [-1.17, 5.5, 15.76], [2.81, 7.97, 15.79], [4.34, 8.77, 16.04], [-2.59, 6.32, 16.32], [1.64, 11.62, 16.34], [-1.16, 3.87, 16.34], [0.22, 14.07, 16.36], [1.53, 8.77, 16.65], [-0.0, 0.22, 16.89], [-3.97, 5.5, 16.92], [1.64, 10.3, 17.46], [-1.17, 3.56, 18.04], [0.22, 10.37, 18.45], [3.02, 10.41, 18.47], [5.3, 7.74, 18.58], [1.53, 13.3, 18.65], [-1.28, 5.03, 18.96], [-0.0, 6.17, 19.23], [-0.0, 1.35, 19.61], [-2.81, 5.22, 19.78], [2.81, 10.05, 20.16], [1.53, 8.9, 20.43], [4.34, 9.45, 20.72], [2.5, 11.63, 20.83], [0.24, 14.26, 20.9], [-2.56, 6.49, 20.95], [-3.96, 7.41, 21.33], [-1.14, 6.44, 21.95], [-1.16, 1.67, 22.45], [-2.8, 4.13, 22.52], [-1.29, 4.96, 22.88], [3.03, 10.22, 23.01], [1.72, 7.72, 23.07], [4.48, 7.78, 22.98], [0.23, 10.23, 22.95], [1.55, 12.66, 23.42], [-0.04, 4.12, 23.76], [1.63, 9.39, 23.54], [-3.99, 6.46, 24.24], [-1.08, 7.46, 24.75], [0.19, 14.27, 25.21], [-2.66, 6.91, 25.25], [-0.5, 3.83, 25.49], [1.45, 9.6, 25.23], [4.22, 8.94, 25.49], [-0.01, 2.18, 25.88], [2.77, 9.48, 26.37], [0.79, 1.45, 41.08], [-1.62, 10.81, 40.48], [1.69, 6.61, 40.12], [1.61, 3.56, 39.34], [3.59, 5.09, 38.72], [-2.09, 9.8, 37.97], [1.2, 5.55, 37.71], [1.15, 2.56, 36.73], [-2.5, 11.8, 36.4], [1.63, 6.79, 35.51], [0.78, 4.44, 35.16], [3.54, 5.27, 34.23], [-3.0, 10.71, 33.96], [1.17, 5.72, 33.02], [0.31, 3.38, 32.68], [-2.56, 11.92, 31.78], [-3.42, 9.53, 31.49], [0.77, 4.61, 30.52], [2.61, 6.23, 30.26], [-3.06, 10.86, 29.55], [-1.14, 12.44, 28.83], [0.25, 3.58, 28.07], [2.04, 5.29, 27.95], [-2.93, 10.92, 27.27], [3.6, 5.32, 41.08], [-4.43, 6.93, 40.48], [-1.12, 2.74, 40.12], [4.42, 7.43, 39.34], [0.79, 1.21, 38.72], [0.71, 13.67, 37.97], [4.0, 9.42, 37.71], [3.95, 6.43, 36.73], [-5.31, 7.92, 36.4], [-1.18, 2.92, 35.51], [3.58, 8.31, 35.16], [0.73, 1.4, 34.23], [-0.19, 14.58, 33.96], [3.97, 9.6, 33.02], [3.12, 7.25, 32.68], [-5.37, 8.03, 31.76], [-0.62, 13.44, 31.41], [3.59, 8.49, 30.51], [-0.17, 2.34, 30.3], [-0.16, 14.7, 29.28], [-3.8, 8.54, 28.92], [3.1, 7.47, 28.05], [-0.52, 1.26, 28.07], [-0.96, 13.09, 26.02], [2.19, 11.13, 41.08], [-0.22, 5.0, 40.48], [-2.52, 8.55, 40.12], [-2.6, 5.5, 39.34], [-0.62, 7.02, 38.72], [-0.69, 3.99, 37.97], [-3.01, 7.48, 37.71], [-3.06, 4.5, 36.73], [-1.1, 5.99, 36.4], [-2.58, 8.72, 35.51], [-3.43, 6.38, 35.16], [-0.67, 7.2, 34.23], [-1.59, 4.9, 33.96], [-3.04, 7.66, 33.02], [1.71, 13.06, 32.68], [-1.16, 6.09, 31.78], [-2.04, 3.75, 31.45], [-3.45, 6.55, 30.48], [-1.59, 8.15, 30.31], [-1.61, 4.92, 29.33], [0.24, 6.61, 29.13], [1.61, 13.16, 27.97], [-2.04, 6.85, 28.08], [-1.97, 4.11, 26.61], [-0.61, 7.26, 41.08], [2.59, 8.87, 40.48], [0.28, 12.42, 40.12], [0.21, 9.37, 39.34], [2.19, 10.89, 38.72], [2.12, 7.86, 37.97], [-0.21, 11.36, 37.71], [-0.26, 8.37, 36.73], [1.71, 9.86, 36.4], [0.23, 12.6, 35.51], [-0.63, 10.25, 35.16], [2.13, 11.08, 34.23], [1.21, 8.77, 33.96], [-0.24, 11.53, 33.02], [-1.09, 9.19, 32.68], [1.64, 10.0, 31.77], [0.8, 7.64, 31.49], [-0.64, 10.45, 30.48], [1.22, 12.02, 30.23], [1.18, 8.9, 29.38], [3.11, 10.42, 28.86], [-1.16, 9.19, 28.02], [0.69, 10.82, 27.99], [0.92, 7.24, 26.87]], "relaxed_positions_A": [[-0.04, 8.5, 6.92], [-2.97, 10.08, 7.54], [-4.02, 8.8, 7.06], [-1.34, 9.38, 7.39], [2.19, 3.83, 7.2], [0.08, 6.88, 7.41], [2.95, 6.31, 7.77], [1.68, 7.31, 8.02], [4.45, 6.42, 8.53], [-1.21, 9.33, 9.21], [2.66, 4.72, 8.51], [-1.27, 12.6, 9.21], [-2.72, 10.05, 9.36], [1.59, 7.73, 9.69], [4.46, 7.7, 9.71], [0.17, 2.43, 9.7], [1.47, 4.97, 9.83], [-0.03, 11.85, 10.14], [-4.01, 9.36, 10.22], [1.62, 6.41, 10.78], [4.44, 7.4, 11.38], [0.22, 6.51, 11.8], [3.02, 6.5, 11.77], [-0.32, 11.62, 11.87], [-4.08, 9.43, 11.94], [-1.28, 8.9, 12.25], [-0.0, 10.05, 12.52], [-0.0, 12.97, 12.9], [-2.81, 9.09, 13.07], [2.81, 6.17, 13.45], [1.53, 5.03, 13.72], [-1.28, 13.3, 14.03], [2.49, 7.74, 14.11], [0.22, 2.66, 14.21], [-2.59, 10.37, 14.23], [1.64, 3.56, 14.64], [-1.17, 10.3, 15.22], [-1.17, 13.24, 15.76], [-2.81, 7.97, 15.79], [-1.28, 8.77, 16.04], [3.02, 6.32, 16.32], [1.64, 3.87, 16.34], [-1.16, 11.62, 16.34], [0.22, 6.32, 16.36], [-4.08, 8.77, 16.65], [-0.0, 7.97, 16.89], [1.64, 5.5, 16.92], [1.64, 2.56, 17.46], [-1.17, 11.3, 18.04], [0.22, 2.63, 18.45], [-2.59, 10.41, 18.47], [-0.32, 7.74, 18.58], [1.53, 5.56, 18.65], [-1.28, 12.77, 18.96], [-0.0, 13.92, 19.23], [-0.0, 9.09, 19.61], [2.81, 5.22, 19.78], [-2.81, 10.05, 20.16], [-4.08, 8.9, 20.43], [-1.29, 9.42, 20.73], [2.47, 3.88, 20.82], [0.23, 6.52, 20.93], [3.03, 6.51, 20.91], [1.65, 7.43, 21.37], [4.45, 6.44, 21.89], [-1.16, 9.38, 22.45], [2.77, 4.09, 22.52], [-1.29, 12.65, 22.68], [-2.6, 10.18, 23.02], [-4.0, 7.73, 23.02], [-1.09, 7.76, 23.06], [0.18, 2.52, 23.1], [1.51, 4.86, 23.5], [-0.01, 11.86, 23.53], [-4.01, 9.36, 23.55], [1.8, 6.38, 24.27], [4.47, 7.47, 24.67], [0.43, 6.73, 25.3], [3.28, 6.32, 25.16], [-0.55, 11.65, 25.16], [-4.16, 9.33, 25.26], [-1.23, 8.91, 25.74], [-0.04, 10.18, 25.88], [-2.97, 8.46, 26.21], [-0.04, 0.75, 6.92], [2.64, 10.08, 7.54], [1.6, 8.8, 7.06], [4.28, 9.38, 7.39], [2.19, 11.58, 7.2], [0.08, 14.63, 7.41], [-2.66, 6.31, 7.77], [-3.93, 7.31, 8.02], [-1.16, 6.42, 8.53], [4.41, 9.33, 9.21], [-2.96, 4.72, 8.51], [-1.27, 4.86, 9.21], [2.89, 10.05, 9.36], [-4.03, 7.73, 9.69], [-1.15, 7.7, 9.71], [0.17, 10.17, 9.7], [1.47, 12.72, 9.83], [-0.03, 4.11, 10.14], [1.6, 9.36, 10.22], [-4.0, 6.41, 10.78], [-1.17, 7.4, 11.38], [0.22, 14.25, 11.8], [-2.6, 6.5, 11.77], [-0.32, 3.87, 11.87], [1.53, 9.43, 11.94], [4.34, 8.9, 12.25], [-0.0, 2.3, 12.52], [-0.0, 5.22, 12.9], [2.81, 9.09, 13.07], [-2.81, 6.17, 13.45], [1.53, 12.77, 13.72], [-1.28, 5.56, 14.03], [-3.12, 7.74, 14.11], [0.22, 10.41, 14.21], [3.02, 10.37, 14.23], [1.64, 11.3, 14.64], [-1.17, 2.56, 15.22], [-1.17, 5.5, 15.76], [2.81, 7.97, 15.79], [4.34, 8.77, 16.04], [-2.59, 6.32, 16.32], [1.64, 11.62, 16.34], [-1.16, 3.87, 16.34], [0.22, 14.07, 16.36], [1.53, 8.77, 16.65], [-0.0, 0.22, 16.89], [-3.97, 5.5, 16.92], [1.64, 10.3, 17.46], [-1.17, 3.56, 18.04], [0.22, 10.37, 18.45], [3.02, 10.41, 18.47], [5.3, 7.74, 18.58], [1.53, 13.3, 18.65], [-1.28, 5.03, 18.96], [-0.0, 6.17, 19.23], [-0.0, 1.35, 19.61], [-2.81, 5.22, 19.78], [2.81, 10.05, 20.16], [1.53, 8.9, 20.43], [4.34, 9.45, 20.72], [2.51, 11.63, 20.83], [0.23, 14.26, 20.9], [-2.57, 6.49, 20.95], [-3.97, 7.42, 21.34], [-1.15, 6.44, 21.95], [-1.17, 1.67, 22.45], [-2.81, 4.13, 22.52], [-1.3, 4.96, 22.87], [3.03, 10.22, 23.0], [1.73, 7.71, 23.08], [4.48, 7.77, 22.98], [0.23, 10.22, 22.98], [1.55, 12.66, 23.43], [-0.06, 4.12, 23.77], [1.64, 9.38, 23.57], [-3.99, 6.47, 24.26], [-1.06, 7.46, 24.77], [0.19, 14.27, 25.21], [-2.65, 6.94, 25.24], [-0.57, 3.83, 25.48], [1.49, 9.61, 25.26], [4.24, 8.92, 25.54], [-0.02, 2.21, 25.96], [2.75, 9.31, 26.46], [0.83, 1.43, 41.22], [-1.58, 10.78, 40.62], [1.73, 6.59, 40.25], [1.65, 3.54, 39.47], [3.64, 5.06, 38.86], [-2.05, 9.78, 38.1], [1.24, 5.53, 37.85], [1.19, 2.54, 36.87], [-2.46, 11.77, 36.54], [1.67, 6.77, 35.65], [0.82, 4.42, 35.3], [3.58, 5.25, 34.36], [-2.96, 10.69, 34.1], [1.21, 5.7, 33.16], [0.35, 3.36, 32.82], [-2.53, 11.91, 31.91], [-3.39, 9.52, 31.63], [0.81, 4.57, 30.63], [2.66, 6.18, 30.38], [-3.0, 10.84, 29.68], [-1.12, 12.41, 28.88], [0.29, 3.53, 28.2], [2.09, 5.23, 28.03], [-2.94, 10.81, 27.39], [3.64, 5.3, 41.22], [-4.39, 6.91, 40.62], [-1.08, 2.72, 40.25], [4.46, 7.41, 39.47], [0.83, 1.19, 38.86], [0.75, 13.65, 38.1], [4.04, 9.4, 37.85], [4.0, 6.41, 36.87], [-5.27, 7.9, 36.54], [-1.13, 2.89, 35.65], [3.62, 8.29, 35.3], [0.77, 1.37, 34.36], [-0.15, 14.56, 34.1], [4.02, 9.57, 33.16], [3.16, 7.23, 32.82], [-5.35, 8.02, 31.89], [-0.57, 13.43, 31.52], [3.58, 8.48, 30.61], [-0.14, 2.29, 30.39], [-0.12, 14.66, 29.37], [-3.74, 8.51, 28.93], [3.11, 7.42, 28.21], [-0.46, 1.2, 28.14], [-0.95, 13.09, 26.05], [2.23, 11.11, 41.22], [-0.18, 4.98, 40.62], [-2.48, 8.53, 40.25], [-2.56, 5.48, 39.47], [-0.57, 7.0, 38.86], [-0.65, 3.97, 38.1], [-2.97, 7.46, 37.85], [-3.02, 4.48, 36.87], [-1.06, 5.97, 36.54], [-2.54, 8.7, 35.65], [-3.39, 6.36, 35.3], [-0.63, 7.18, 34.36], [-1.55, 4.88, 34.1], [-3.0, 7.64, 33.16], [1.75, 13.04, 32.82], [-1.12, 6.09, 31.89], [-1.99, 3.75, 31.6], [-3.43, 6.55, 30.6], [-1.55, 8.12, 30.38], [-1.57, 4.9, 29.48], [0.28, 6.58, 29.21], [1.64, 13.14, 28.11], [-1.93, 6.74, 28.08], [-1.93, 4.16, 26.73], [-0.57, 7.24, 41.22], [2.63, 8.85, 40.62], [0.33, 12.4, 40.25], [0.25, 9.35, 39.47], [2.23, 10.87, 38.86], [2.16, 7.84, 38.1], [-0.17, 11.33, 37.85], [-0.22, 8.35, 36.87], [1.75, 9.84, 36.54], [0.27, 12.57, 35.65], [-0.59, 10.23, 35.3], [2.17, 11.05, 34.36], [1.25, 8.75, 34.1], [-0.19, 11.51, 33.16], [-1.05, 9.17, 32.82], [1.66, 9.98, 31.89], [0.84, 7.62, 31.6], [-0.61, 10.43, 30.61], [1.27, 11.99, 30.35], [1.21, 8.88, 29.48], [3.15, 10.4, 28.86], [-1.12, 9.15, 28.08], [0.74, 10.8, 28.05], [0.98, 7.15, 26.92]], "largest_force_eV_per_A": 0.07}, "notes_on_the_results": {"warnings": ["Alone, the slab of Si₃N₄ has states deep in its gap, as a face that isn't fully reconstructed does. Its bare levels, the dipole and the work may therefore be far from a real surface's, and so may the line-up where the crystals hardly bond.", "The joined cell has rearranged, moving an atom of Si in TiSi₂ by 1.3 Å, and another search could end elsewhere.", "The crystals have begun to react or mix, and the values include that. These atoms have lost at least half of their shortest bonds to their own crystal, and are bonded to the other: 1 Si of TiSi₂ (from Ti to N)."]}, "run_times": ["structure search with the learned potential PET-MAD and D3 (264 atoms): 1,001 s on 16 vCPUs (AMD EPYC).", "r²SCAN+rVV10 potentials and edges of a bulk crystal in our DFT code (28 atoms): 8 s on 16 vCPUs (AMD EPYC).", "HSE06 band edges of a bulk crystal in our DFT code (28 atoms): 12 s on 16 vCPUs (AMD EPYC).", "r²SCAN+rVV10 relaxation of a slab in our DFT code, 5 runs (96 to 264 atoms): 51 to 759 s each on 16 vCPUs (AMD EPYC, Intel Xeon).", "r²SCAN+rVV10 single point of a slab in our DFT code, 2 runs (264 atoms): 202 to 237 s each on 60 vCPUs (Intel Xeon).", "r²SCAN+rVV10 single point of a slab in our DFT code, 3 runs (96 to 168 atoms): 94 to 240 s each on 16 vCPUs (AMD EPYC, Intel Xeon)."]}